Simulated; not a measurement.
{"material": "amorphous Si₄₃Y₃₀Al₂₇ oxynitride with 40% N", "family": "silicate, aluminate and oxynitride glasses", "design": {"Al": 27, "Mg": 0, "Sr": 0, "La": 0, "Y": 30, "Sc": 0, "Ta": 0, "Ti": 0, "nitrogen": 40}, "nominal_atomic_percent": {"Si": 17.7, "Y": 12.35, "Al": 11.12, "O": 35.3, "N": 23.53}, "method": "One small cell of this glass, which a learned potential quenched from the melt. r²SCAN in the DFT code relaxed the atoms without spin, in a cell whose volume the potential had set, and HSE06 was run on the result. A gap lies between a cell's highest filled and lowest empty levels at Γ, so tail and defect states count. The formation energy is from the elements' crystals and O₂ and N₂ molecules, with no correction. The quench is many orders of magnitude faster than any real melt's, and the glass has no hydrogen or pores, so a deposited film may be denser or lighter. This composition may crystallise, unmix or lose nitrogen when it is really melted.", "check_against_measurements": "None of these values has been checked against measurements.", "atoms_in_the_cell": {"Al": 9, "N": 19, "O": 30, "Si": 15, "Y": 10}, "shows_crystalline_order": false, "formation_energy_ev_per_atom": -2.454, "r2scan_gap_ev": 3.238, "hse06_gap_ev": 4.067, "relaxation": {"converged": true, "steps": 5, "energy_change_ev": -0.135, "largest_force_left_ev_per_angstrom": 0.039}, "structure_from_the_learned_potential": {"cubic_cell_side_angstrom": 10.137, "positions_angstrom": {"Al": [[9.912, 1.112, 4.125], [6.659, 2.038, 6.8], [6.988, 5.94, 3.294], [2.399, 1.965, 3.253], [7.765, 3.36, 4.931], [3.991, 5.664, 3.848], [7.053, 8.187, 1.554], [5.074, 2.632, 4.184], [1.623, 6.654, 3.855]], "N": [[0.635, 3.622, 7.271], [8.148, 7.289, 2.743], [9.348, 8.879, 8.269], [1.046, 0.767, 2.81], [7.403, 2.365, 0.874], [2.927, 5.329, 7.408], [6.951, 1.31, 8.521], [9.082, 2.782, 3.8], [5.282, 4.347, 0.214], [8.062, 3.182, 6.708], [3.323, 8.16, 7.66], [0.572, 9.276, 0.652], [7.694, 9.508, 0.38], [3.856, 1.282, 4.181], [9.038, 5.783, 7.268], [0.614, 8.081, 3.358], [6.567, 1.917, 4.911], [3.132, 6.81, 5.007], [1.515, 3.147, 4.465]], "O": [[2.573, 9.573, 5.475], [0.314, 1.156, 5.859], [5.634, 8.102, 5.971], [8.738, 3.734, 9.18], [4.426, 4.192, 4.62], [2.484, 3.262, 9.192], [4.957, 0.2, 10.08], [4.138, 6.699, 0.091], [2.626, 1.881, 6.645], [2.841, 8.9, 2.122], [7.149, 5.032, 4.781], [5.183, 2.969, 7.193], [5.992, 8.897, 8.361], [1.073, 7.26, 6.519], [9.449, 1.222, 9.602], [2.633, 5.731, 2.727], [0.265, 4.539, 2.179], [2.373, 0.435, 9.042], [0.275, 5.536, 4.638], [5.529, 2.797, 2.503], [8.75, 9.87, 3.845], [7.328, 4.746, 2.0], [4.624, 0.322, 6.82], [8.941, 7.651, 5.365], [1.046, 5.244, 9.586], [6.002, 9.249, 2.544], [6.8, 6.819, 0.41], [5.334, 6.579, 3.218], [2.671, 2.722, 1.691], [6.037, 6.085, 8.256]], "Si": [[9.318, 9.562, 9.802], [9.887, 6.419, 5.999], [5.565, 5.97, 9.839], [1.21, 2.56, 6.053], [9.112, 4.109, 7.54], [4.807, 8.81, 7.165], [6.334, 3.593, 1.318], [1.76, 4.472, 8.294], [6.456, 10.098, 9.46], [2.715, 6.848, 6.685], [1.202, 9.271, 2.257], [0.202, 3.931, 3.681], [3.429, 0.769, 5.703], [8.075, 2.191, 9.516], [9.103, 8.229, 3.766]], "Y": [[1.286, 1.538, 0.44], [5.117, 4.952, 6.616], [7.11, 1.019, 2.715], [2.93, 4.742, 0.816], [7.654, 7.626, 7.415], [4.347, 8.686, 3.852], [9.133, 5.401, 0.702], [3.288, 8.757, 10.059], [4.141, 1.901, 8.726], [1.144, 9.537, 7.293]]}}, "structure_relaxed_by_dft": {"cubic_cell_side_angstrom": 10.137, "positions_angstrom": {"Al": [[9.925, 1.124, 4.118], [6.661, 2.02, 6.798], [6.991, 5.933, 3.302], [2.405, 1.967, 3.252], [7.755, 3.349, 4.929], [3.987, 5.644, 3.849], [7.049, 8.182, 1.549], [5.072, 2.623, 4.186], [1.634, 6.643, 3.855]], "N": [[0.627, 3.633, 7.275], [8.146, 7.289, 2.741], [9.329, 8.866, 8.27], [1.058, 0.767, 2.798], [7.422, 2.35, 0.902], [2.948, 5.329, 7.424], [6.921, 1.316, 8.534], [9.073, 2.786, 3.803], [5.316, 4.364, 0.229], [8.04, 3.185, 6.707], [3.319, 8.145, 7.658], [0.546, 9.271, 0.665], [7.674, 9.513, 0.384], [3.857, 1.265, 4.165], [9.008, 5.769, 7.261], [0.621, 8.072, 3.36], [6.564, 1.902, 4.913], [3.136, 6.795, 5.008], [1.509, 3.143, 4.451]], "O": [[2.564, 9.577, 5.465], [0.304, 1.164, 5.863], [5.612, 8.178, 5.931], [8.718, 3.727, 9.186], [4.416, 4.177, 4.621], [2.503, 3.274, 9.207], [4.94, 0.2, 10.092], [4.188, 6.724, 0.074], [2.612, 1.894, 6.628], [2.832, 8.894, 2.111], [7.12, 5.016, 4.779], [5.179, 2.961, 7.2], [5.967, 8.896, 8.353], [1.066, 7.24, 6.526], [9.431, 1.196, 9.584], [2.644, 5.739, 2.708], [0.255, 4.571, 2.202], [2.364, 0.437, 9.042], [0.27, 5.524, 4.648], [5.576, 2.83, 2.521], [8.769, 9.86, 3.828], [7.365, 4.765, 1.99], [4.583, 0.342, 6.836], [8.94, 7.633, 5.364], [1.056, 5.273, 9.576], [5.992, 9.231, 2.538], [6.856, 6.816, 0.382], [5.334, 6.564, 3.226], [2.679, 2.732, 1.694], [6.05, 6.097, 8.234]], "Si": [[9.293, 9.551, 9.804], [9.879, 6.397, 6.005], [5.605, 5.981, 9.819], [1.197, 2.571, 6.048], [9.09, 4.097, 7.547], [4.784, 8.83, 7.152], [6.375, 3.604, 1.325], [1.775, 4.475, 8.293], [6.437, 10.091, 9.458], [2.709, 6.836, 6.683], [1.205, 9.266, 2.263], [0.188, 3.923, 3.69], [3.408, 0.778, 5.691], [8.067, 2.176, 9.53], [9.11, 8.222, 3.769]], "Y": [[1.257, 1.552, 0.451], [5.172, 4.928, 6.594], [7.098, 1.015, 2.736], [2.995, 4.749, 0.799], [7.649, 7.633, 7.413], [4.358, 8.667, 3.859], [9.148, 5.471, 0.748], [3.29, 8.738, 10.058], [4.157, 1.913, 8.74], [1.147, 9.543, 7.298]]}}, "run_times": ["a learned potential's quench at 7 K/ps in LAMMPS, 4 melts to a run, 4 runs (401 to 403 atoms): 2,922 to 6,467 s each on 4 vCPUs (AMD EPYC, Intel Xeon).", "a learned potential's quench of 6 small cells in LAMMPS (80 atoms): 420 s on 4 vCPUs (AMD EPYC).", "r²SCAN relaxation, 6 runs (80 to 83 atoms): 14 to 59 s each on 16 vCPUs (AMD EPYC).", "r²SCAN single point, 6 runs (80 to 83 atoms): 6 to 9 s each on 16 vCPUs (AMD EPYC, Intel Xeon).", "HSE06 single point, 6 runs (80 to 83 atoms): 12 to 41 s each on 16 vCPUs (AMD EPYC, Intel Xeon)."]}